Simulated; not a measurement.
{"property": "local vibrational modes of a defect", "host": "rutile GeO₂", "formula": "GeO2", "defect": "Si on a site of Ge paired with a vacancy of Ge", "symbol": "Si_Ge–v_Ge", "charge": "-4", "space_group_of_the_host": "P4_2/mnm", "series": ["Local modes of Si on a site of Ge paired with another defect, in rutile GeO₂", "Local modes of Si_Ge–v_Ge in rutile GeO₂, by charge", "Local modes of Si_Ge–v_Ge(-4) across hosts"], "method": "Every value is calculated by DFT, and not measured, in the plane-wave PAW program VASP 6.6.1, and is in the meta-GGA r²SCAN unless it's under another method's name. The cell has 84 sites, on the lattice of r²SCAN in our DFT code, with one mean-value k-point, a cutoff of 500 eV and the PAW files Ge_d, O_GW_new and Si. Its charge has a uniform background, and its forces no correction for that. Each run began with a rough one in PBEsol, from neutral atoms, whose mismatch in charge can set off a BRMIX warning there. The form and spin that it starts from were the lowest at this charge in HSE06, in a search of many sites, shapes and spins in our DFT code, on an earlier build, in which this charge is stable for some Fermi levels. That leaves out states whose carrier spreads into the host's bands. Such a search misses a lower form in about 4% of cases. r²SCAN relaxed that start, and moved the light atom (Si#1) by ±0.02 Å along three axes. The other force constants began as the perfect supercell's in r²SCAN, with guessed springs for new bonds. Those that a local mode needs were then calculated, by further moves along it, until at least 95% of it lay along calculated moves. That analysis is by our own code. To compare methods, the screened hybrid HSE06 and the GGAs PBEsol and RPBE were each set to relax the defect in that cell, and to move it there along the highest of those modes, up to three (only the highest of a degenerate set), allowing for a small change in their shape. All keep that one lattice. Each method's own would change its values. There is no dispersion term, spin–orbit coupling, temperature or zero-point expansion of the lattice.", "lab_check": "For modes of heavier atoms, r²SCAN passed a check against 45 measured lines in semiconductors, with none in an oxide. It found no mode for one. Its harmonic values of the rest were 2.0% off on average and 9% at worst, and its changes between defects in one host were 8% off, with the right sign in 269 of the 270 that were over 3%. HSE06 was about 2% off, and PBEsol and RPBE 3 to 4% too low. Over both H and heavier atoms, 45 isotope shifts were 4.6% off. Most of the measured lines were read in abstracts, reviews and tables, and no mode in a gap of the host's bands was among them.", "known_error": "In 95 defects in oxides, nitrides and other crystals with wide gaps, a cell of about twice this size changed local modes by 0.5% on average and 2.6% at most, but for one that relaxed otherwise. A 2×2×2 k-mesh changed those of about 120 defects by 0.2% on average and 3% at most. Harder PAW files at 950 eV changed 115 defects' modes by 0.5% on average and 7% at most. Moving every atom changed three defects' by at most 0.2%. A mode near a band's edge can count as local in one cell and not in another, and one can be missed if it's weakly localised, above all in a gap, or if it lies mostly on a displaced neighbour. Under 1,000 cm⁻¹ HSE06's values, which come from its forces, are now and then rough. ", "definitions": "A local mode here lies outside the perfect crystal's phonon bands (over 1% above their top, or in a gap and 2.5% clear of them), and has at least 30% of its kinetic energy on the light atoms and their neighbours. The defect's other atoms may have modes of their own, which are given apart, and only where they were calculated and lie over 2% above the bands. The point group is that of the atoms within about 3 Å of the defect, to 0.05 Å. Modes that it makes degenerate are given as one, at their mean, since the cell's shape and its k-points can split them, and can lower the point group too. Wavenumbers are harmonic unless they're called anharmonic, and are for each element's commonest isotope. Whether a mode shows in infrared absorption or Raman scattering isn't calculated. A light atom's force constants and own wavenumbers are with every other atom held, along its three principal axes, and aren't lines of a spectrum. Its quartiles are those of the wavenumbers among which its kinetic energy along that axis is shared once all atoms move. Inside the host's bands these are rough, since they rest mostly on the perfect crystal's force constants, and are no sharp lines. A small v is a vacancy.", "notes": ["The perfect host's force constants were calculated with the PAW file Ge_d_GW in place of Ge_d."], "structure_in_r²SCAN": {"shape": "One Si lies on a 6-fold site of Ge, with 6 O at 1.65 to 1.91 Å. A 6-fold site of Ge is empty, 3.37 Å from the Si.", "point_group": "C1, but within 0.15 Å of Cs", "atoms_Å": {"Si#1": "0.000 0.000 0.000", "O#2": "1.176 1.161 -0.086", "O#3": "0.754 -0.913 1.367", "O#4": "-0.909 0.759 1.367", "O#5": "-0.947 0.738 -1.371", "O#6": "0.738 -0.954 -1.376", "O#7": "-1.345 -1.357 -0.002", "O#8": "3.022 3.046 -0.054"}, "largest_force_left_eV/Å": 0.008}, "electrons_in_r²SCAN": {"net_spin_μB": 0, "least_gap_within_one_spin_at_the_k_point_eV": 3.19, "energies_of_other_net_spins_above_it_unrelaxed_eV": {"2 μB": 3.29}}, "top_of_the_host's_phonon_bands_in_r²SCAN": "864 cm⁻¹, from the force constants of a perfect cell of 144 sites. Those lack the long-range field of the longest longitudinal optical waves, which may lie higher, or in a gap. Without that field a gap among the optical bands can also close, and a mode in it then isn't listed.", "local_modes": [{"r²SCAN_wavenumber_cm⁻¹": 976, "degeneracy": 1, "lies": "13% above the host's phonon bands", "motion": "It's mostly a motion of other atoms, with under a tenth of its kinetic energy on Si#1.", "shares_of_its_kinetic_energy": {"O#2": 0.65, "O#8": 0.14, "Si#1": 0.09}, "moves_for_a_longest_of_1": {"Si#1": "-0.20 -0.19 0.04", "O#2": "0.67 0.67 -0.30", "O#3": "0.06 -0.10 0.06", "O#4": "-0.09 0.06 0.06", "O#5": "-0.06 0.04 -0.07", "O#6": "0.04 -0.06 -0.07", "O#7": "-0.04 -0.04 -0.01", "O#8": "-0.32 -0.31 -0.14"}, "changes_of_bonds_with_those_moves": {"Si#1–O#2": 1.25, "Si#1–O#5": 0.1, "Si#1–O#6": 0.1, "Si#1–O#7": -0.22}, "isotopes_in_r²SCAN": [{"change": "³⁰Si in place of ²⁸Si at Si#1", "wavenumber_cm⁻¹": 973, "shift_cm⁻¹": -2.8}, {"change": "¹⁸O in place of ¹⁶O at O#2", "wavenumber_cm⁻¹": 941, "shift_cm⁻¹": -34.9}], "by_method_cm⁻¹": {"r²SCAN": 976, "HSE06": 984, "PBEsol": 952, "RPBE": 959, "r²SCAN on a shifted 2×2×2 k-mesh": 977}, "methods'_range_as_%_of_their_mean": 3.3}], "light_atoms_in_r²SCAN": [{"atom": "Si#1", "neighbours_Å": {"O#2": 1.655, "O#3": 1.809, "O#4": 1.809, "O#5": 1.822, "O#6": 1.83, "O#7": 1.911}, "principal_axes": [{"axis": "-0.60 -0.60 0.53", "force_constant_eV/Å²": 31.3, "own_wavenumber_cm⁻¹": 552, "quartiles_cm⁻¹": [360, 550, 600]}, {"axis": "0.40 0.35 0.85", "force_constant_eV/Å²": 27.5, "own_wavenumber_cm⁻¹": 517, "quartiles_cm⁻¹": [380, 520, 570]}, {"axis": "0.69 -0.72 -0.04", "force_constant_eV/Å²": 21.2, "own_wavenumber_cm⁻¹": 454, "quartiles_cm⁻¹": [340, 430, 440]}]}], "bonds_by_method_Å": {"Si#1–O#2": {"r²SCAN": 1.655, "HSE06": 1.654, "PBEsol": 1.664, "RPBE": 1.663, "r²SCAN on a shifted 2×2×2 k-mesh": 1.655}}, "host_crystal": {"primitive_cell_Å": ["0.0000 0.0000 2.8701", "4.4116 0.0000 0.0000", "0.0000 4.4116 0.0000"], "supercell_matrices": {"84 sites": [[3, -1, 0], [0, -2, -1], [-1, 1, -2]]}}, "run_times": ["r²SCAN relaxation, force constants and local modes, in VASP, in the small cell (83 atoms): 2,654 s on 16 vCPUs (AMD EPYC).", "HSE06 relaxation and displacements, in VASP, in the small cell (83 atoms): 3,626 s on 32 vCPUs (AMD EPYC).", "PBEsol relaxation and displacements, in VASP, in the small cell (83 atoms): 453 s on 16 vCPUs (AMD EPYC).", "RPBE relaxation and displacements, in VASP, in the small cell (83 atoms): 360 s on 16 vCPUs (AMD EPYC).", "r²SCAN relaxation and displacements, in VASP, in the small cell, on a 2×2×2 k-mesh (83 atoms): 3,596 s on 16 vCPUs (AMD EPYC).", "r²SCAN single point at another spin, in VASP, in the small cell (83 atoms): 173 s on 16 vCPUs (AMD EPYC)."]}